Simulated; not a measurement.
{"formula": "Hf5In3B", "space_group": "P6_3/mcm", "property": "plasma frequency and Fermi velocity", "method": {"name": "r²SCAN", "program": "The DFT code and BoltzTraP2 26.3.1", "known_error": "In our tests on 28 metals, its plasma frequencies missed the measured ones by 13% in the median and were mostly too high, most of all in the magnets Fe and FeSn, at 1.7 and 2.6 times the measured."}, "notes": ["BoltzTraP2 interpolated the bands from 884 irreducible k-points. The sums over the Fermi surface are at 300 K, without spin–orbit coupling. The plasma frequency is Drude's, unscreened. All electrons are taken to have one mean free path λ, which isn't calculated. Correlations that make electrons heavier are left out."], "values": {"plasma_frequency_eV": 2.85, "rms_fermi_velocity_1e5_m_per_s": 3.69, "resistivity_times_mean_free_path_1e-16_ohm_m2": 23.8, "lowest_plasma_frequency_eV": 1.48, "highest_plasma_frequency_eV": 4.48, "resistivity_times_mean_free_path_along_best_axis_1e-16_ohm_m2": 10.3, "resistivity_times_mean_free_path_along_worst_axis_1e-16_ohm_m2": 70.3}, "structure": {"cell": {"a": 8.514, "c": 5.722}, "sites": [["Hf", "4d", "1/3", "2/3", 0], ["Hf", "6g", 0.2256, 0, 0.25], ["In", "6g", 0.6026, 0, 0.25], ["B", "2b", 0, 0, 0]], "relaxed_in": "r²SCAN", "starting_structure": "a guess, made by putting other elements into another crystal's structure, and relaxing or resizing it with learned potentials"}, "ground_state": {"method": "r²SCAN", "program": "dft", "energy_above_hull_meV_per_atom": 0, "magnetic_order": "none"}, "notes_on_the_results": {"notes": ["The plasma frequency is 1.48 eV in the ab plane and 4.48 along c, with a root mean square of 2.85. On their own k-mesh, these sums have 0.46 states per eV and atom at the Fermi level.", "The resistivity times λ is 70.3 × 10⁻¹⁶ Ω m² in the ab plane and 10.3 along c, with a harmonic mean of 23.8."]}, "run_times": {"this_property": ["r²SCAN single point with band energies, 9 runs (18 atoms, 175 k-points): from 20 s (bands at 70 k-points) to 2.1 min (bands at 884 k-points) on 16 vCPUs (Intel Xeon), summing to 9.8 min.", "BoltzTraP2, band interpolation and Boltzmann transport, 5 runs (18 atoms, 11 bands): from 3 s (70 irreducible k-points) to 13 s (884 irreducible k-points) on 4 vCPUs (Intel Xeon), summing to 27 s.", "Together these used 2.7 vCPU-hours."]}}